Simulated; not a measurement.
{"series": "On β-ZrF₄(100), one Zr atom takes 1 of a neutral base", "what_changes": "the ligand", "about": "These values are gathered from the members' own records, and the series may have further members that aren't given here. A pair of members is compared in the methods that have both. The methods disagree on it if two put it in opposite orders, each by more than any stated margin, and it's otherwise too close to tell if one is within that margin. Signs are counted likewise. A percentage is null where the mean size is within the margin. Agreement between methods doesn't show that they're right.", "quantities": [{"quantity": "the energy to take up the last ligand, in eV", "methods_and_checks": ["A model of a step in thermal atomic layer etching. Materials and reagents are varied systematically, so this pair needn't be a known or workable etch. Each value is the energy of its equation's right side less the left, so a large positive one is a very unfavourable step. What isn't in square brackets is a gas. Each gas is the one written molecule, though some would condense or form dimers, as those of Al and Ga do strongly. Plane-wave PAW DFT, with no zero-point terms. Learned potentials proposed the structures, r²SCAN+rVV10 converged them, and any other method is a single point on those. RPBE has no dispersion term, so can put a state that dispersion binds, as it does a large adsorbed molecule, far too high. This sort of step hasn't been checked against measurements on surfaces. With two or more ligands on the atom, one search alone can miss a far lower form. "], "members": [{"member": "CH₃CN", "note": "[surface] + CH₃CN → [Zr with 1 CH₃CN].", "r²SCAN+rVV10": -1.58, "HSE06-D3(BJ)": -1.49, "rev-vdW-DF2": -1.36, "RPBE": -0.56, "ωB97M-V": -1.57}, {"member": "CO", "note": "[surface] + CO → [Zr with 1 CO].", "r²SCAN+rVV10": -0.49, "HSE06-D3(BJ)": -0.41, "rev-vdW-DF2": -0.35, "RPBE": 0.14, "ωB97M-V": -0.44}, {"member": "DME", "note": "[surface] + DME → [Zr with 1 DME]. DME is 1,2-dimethoxyethane.", "r²SCAN+rVV10": -1.92, "HSE06-D3(BJ)": -1.49, "rev-vdW-DF2": -1.44, "ωB97M-V": -2.0}, {"member": "NH₃", "note": "[surface] + NH₃ → [Zr with 1 NH₃].", "r²SCAN+rVV10": -1.6, "HSE06-D3(BJ)": -1.52, "rev-vdW-DF2": -1.41, "RPBE": -0.78, "ωB97M-V": -1.59}, {"member": "NMe₃", "note": "[surface] + NMe₃ → [Zr with 1 NMe₃]. NMe₃ is trimethylamine.", "r²SCAN+rVV10": -1.79, "HSE06-D3(BJ)": -1.63, "rev-vdW-DF2": -1.52, "RPBE": -0.48, "ωB97M-V": -1.78}, {"member": "N₂H₄", "note": "[surface] + N₂H₄ → [Zr with 1 N₂H₄].", "r²SCAN+rVV10": -1.98, "HSE06-D3(BJ)": -1.77, "rev-vdW-DF2": -1.72, "RPBE": -0.76, "ωB97M-V": -1.94}, {"member": "PEt₃", "note": "[surface] + PEt₃ → [Zr with 1 PEt₃]. PEt₃ is triethylphosphine.", "r²SCAN+rVV10": -1.9, "HSE06-D3(BJ)": -1.89, "rev-vdW-DF2": -1.58, "RPBE": -0.28, "ωB97M-V": -1.83}, {"member": "PMe₃", "note": "[surface] + PMe₃ → [Zr with 1 PMe₃]. PMe₃ is trimethylphosphine.", "r²SCAN+rVV10": -1.68, "HSE06-D3(BJ)": -1.72, "rev-vdW-DF2": -1.44, "ωB97M-V": -1.6}, {"member": "THF", "note": "[surface] + THF → [Zr with 1 THF]. THF is tetrahydrofuran.", "r²SCAN+rVV10": -1.66, "HSE06-D3(BJ)": -1.5, "rev-vdW-DF2": -1.38, "RPBE": -0.27, "ωB97M-V": -1.68}, {"member": "TMEDA", "note": "[surface] + TMEDA → [Zr with 1 TMEDA]. TMEDA is tetramethylethylenediamine.", "r²SCAN+rVV10": -2.15, "HSE06-D3(BJ)": -1.84, "rev-vdW-DF2": -1.67, "RPBE": 0.39, "ωB97M-V": -2.19}, {"member": "en", "note": "[surface] + en → [Zr with 1 en]. en is ethylenediamine.", "r²SCAN+rVV10": -2.81, "HSE06-D3(BJ)": -2.63, "rev-vdW-DF2": -2.45, "RPBE": -1.1, "ωB97M-V": -2.79}, {"member": "py", "note": "[surface] + pyridine → [Zr with 1 py]. py is pyridine.", "r²SCAN+rVV10": -1.79, "HSE06-D3(BJ)": -1.7, "rev-vdW-DF2": -1.54, "RPBE": -0.45, "ωB97M-V": -1.8}]}, {"quantity": "the energy for the atom to leave with its ligands, in eV", "methods_and_checks": ["A model of a step in thermal atomic layer etching. Materials and reagents are varied systematically, so this pair needn't be a known or workable etch. Each value is the energy of its equation's right side less the left, so a large positive one is a very unfavourable step. What isn't in square brackets is a gas. Each gas is the one written molecule, though some would condense or form dimers, as those of Al and Ga do strongly. Plane-wave PAW DFT, with no zero-point terms. Learned potentials proposed the structures, r²SCAN+rVV10 converged them, and any other method is a single point on those. RPBE has no dispersion term, so can put a state that dispersion binds, as it does a large adsorbed molecule, far too high. This sort of step hasn't been checked against measurements on surfaces. With two or more ligands on the atom, one search alone can miss a far lower form. "], "members": [{"member": "CH₃CN", "note": "[Zr with 1 CH₃CN] → [vacancy] + ZrF₄(CH₃CN).", "r²SCAN+rVV10": 4.22, "HSE06-D3(BJ)": 3.83, "rev-vdW-DF2": 3.22, "RPBE": 0.74, "ωB97M-V": 4.27}, {"member": "CO", "note": "[Zr with 1 CO] → [vacancy] + ZrF₄(CO).", "r²SCAN+rVV10": 3.6, "HSE06-D3(BJ)": 3.22, "rev-vdW-DF2": 2.65, "RPBE": 0.4, "ωB97M-V": 3.63}, {"member": "DME", "note": "[Zr with 1 DME] → [vacancy] + ZrF₄(DME).", "r²SCAN+rVV10": 3.94, "HSE06-D3(BJ)": 3.39, "rev-vdW-DF2": 2.82, "ωB97M-V": 4.05}, {"member": "NH₃", "note": "[Zr with 1 NH₃] → [vacancy] + ZrF₄(NH₃).", "r²SCAN+rVV10": 3.99, "HSE06-D3(BJ)": 3.62, "rev-vdW-DF2": 3.03, "RPBE": 0.74, "ωB97M-V": 4.03}, {"member": "NMe₃", "note": "[Zr with 1 NMe₃] → [vacancy] + ZrF₄(NMe₃).", "r²SCAN+rVV10": 4.0, "HSE06-D3(BJ)": 3.62, "rev-vdW-DF2": 3.03, "RPBE": 0.56, "ωB97M-V": 4.05}, {"member": "N₂H₄", "note": "[Zr with 1 N₂H₄] → [vacancy] + ZrF₄(N₂H₄).", "r²SCAN+rVV10": 4.32, "HSE06-D3(BJ)": 3.84, "rev-vdW-DF2": 3.31, "RPBE": 0.76, "ωB97M-V": 4.34}, {"member": "PEt₃", "note": "[Zr with 1 PEt₃] → [vacancy] + ZrF₄(PEt₃).", "r²SCAN+rVV10": 4.36, "HSE06-D3(BJ)": 4.01, "rev-vdW-DF2": 3.3, "RPBE": 0.43, "ωB97M-V": 4.39}, {"member": "PMe₃", "note": "[Zr with 1 PMe₃] → [vacancy] + ZrF₄(PMe₃).", "r²SCAN+rVV10": 4.21, "HSE06-D3(BJ)": 3.9, "rev-vdW-DF2": 3.22, "RPBE": 0.72, "ωB97M-V": 4.23}, {"member": "THF", "note": "[Zr with 1 THF] → [vacancy] + ZrF₄(THF).", "r²SCAN+rVV10": 4.07, "HSE06-D3(BJ)": 3.67, "rev-vdW-DF2": 3.05, "RPBE": 0.43, "ωB97M-V": 4.13}, {"member": "TMEDA", "note": "[Zr with 1 TMEDA] → [vacancy] + ZrF₄(TMEDA).", "r²SCAN+rVV10": 3.56, "HSE06-D3(BJ)": 3.11, "rev-vdW-DF2": 2.47, "RPBE": -0.64, "ωB97M-V": 3.61}, {"member": "en", "note": "[Zr with 1 en] → [vacancy] + ZrF₄(en).", "r²SCAN+rVV10": 4.36, "HSE06-D3(BJ)": 3.97, "rev-vdW-DF2": 3.33, "RPBE": 0.66, "ωB97M-V": 4.37}, {"member": "py", "note": "[Zr with 1 py] → [vacancy] + ZrF₄(py).", "r²SCAN+rVV10": 4.11, "HSE06-D3(BJ)": 3.74, "rev-vdW-DF2": 3.1, "RPBE": 0.45, "ωB97M-V": 4.16}]}, {"quantity": "the energy of the whole removal from this site, in eV", "methods_and_checks": ["A model of a step in thermal atomic layer etching. Materials and reagents are varied systematically, so this pair needn't be a known or workable etch. Each value is the energy of its equation's right side less the left, so a large positive one is a very unfavourable step. What isn't in square brackets is a gas. Each gas is the one written molecule, though some would condense or form dimers, as those of Al and Ga do strongly. Plane-wave PAW DFT, with no zero-point terms. Learned potentials proposed the structures, r²SCAN+rVV10 converged them, and any other method is a single point on those. RPBE has no dispersion term, so can put a state that dispersion binds, as it does a large adsorbed molecule, far too high. This sort of step hasn't been checked against measurements on surfaces. With two or more ligands on the atom, one search alone can miss a far lower form. "], "members": [{"member": "CH₃CN", "note": "[surface] + CH₃CN → [vacancy] + ZrF₄(CH₃CN).", "r²SCAN+rVV10": 2.64, "HSE06-D3(BJ)": 2.35, "rev-vdW-DF2": 1.86, "RPBE": 0.18, "ωB97M-V": 2.7}, {"member": "CO", "note": "[surface] + CO → [vacancy] + ZrF₄(CO).", "r²SCAN+rVV10": 3.11, "HSE06-D3(BJ)": 2.8, "rev-vdW-DF2": 2.29, "RPBE": 0.55, "ωB97M-V": 3.19}, {"member": "DME", "note": "[surface] + DME → [vacancy] + ZrF₄(DME).", "r²SCAN+rVV10": 2.02, "HSE06-D3(BJ)": 1.9, "rev-vdW-DF2": 1.38, "RPBE": 0.2, "ωB97M-V": 2.05}, {"member": "NH₃", "note": "[surface] + NH₃ → [vacancy] + ZrF₄(NH₃).", "r²SCAN+rVV10": 2.39, "HSE06-D3(BJ)": 2.1, "rev-vdW-DF2": 1.63, "RPBE": -0.03, "ωB97M-V": 2.44}, {"member": "NMe₃", "note": "[surface] + NMe₃ → [vacancy] + ZrF₄(NMe₃).", "r²SCAN+rVV10": 2.22, "HSE06-D3(BJ)": 1.99, "rev-vdW-DF2": 1.51, "RPBE": 0.07, "ωB97M-V": 2.27}, {"member": "N₂H₄", "note": "[surface] + N₂H₄ → [vacancy] + ZrF₄(N₂H₄).", "r²SCAN+rVV10": 2.34, "HSE06-D3(BJ)": 2.07, "rev-vdW-DF2": 1.59, "RPBE": -0.01, "ωB97M-V": 2.41}, {"member": "PEt₃", "note": "[surface] + PEt₃ → [vacancy] + ZrF₄(PEt₃).", "r²SCAN+rVV10": 2.46, "HSE06-D3(BJ)": 2.12, "rev-vdW-DF2": 1.72, "RPBE": 0.14, "ωB97M-V": 2.55}, {"member": "PMe₃", "note": "[surface] + PMe₃ → [vacancy] + ZrF₄(PMe₃).", "r²SCAN+rVV10": 2.53, "HSE06-D3(BJ)": 2.19, "rev-vdW-DF2": 1.77, "RPBE": 0.13, "ωB97M-V": 2.63}, {"member": "THF", "note": "[surface] + THF → [vacancy] + ZrF₄(THF).", "r²SCAN+rVV10": 2.4, "HSE06-D3(BJ)": 2.17, "rev-vdW-DF2": 1.67, "RPBE": 0.17, "ωB97M-V": 2.45}, {"member": "TMEDA", "note": "[surface] + TMEDA → [vacancy] + ZrF₄(TMEDA).", "r²SCAN+rVV10": 1.41, "HSE06-D3(BJ)": 1.27, "rev-vdW-DF2": 0.8, "RPBE": -0.25, "ωB97M-V": 1.42}, {"member": "en", "note": "[surface] + en → [vacancy] + ZrF₄(en).", "r²SCAN+rVV10": 1.55, "HSE06-D3(BJ)": 1.33, "rev-vdW-DF2": 0.88, "RPBE": -0.44, "ωB97M-V": 1.59}, {"member": "py", "note": "[surface] + pyridine → [vacancy] + ZrF₄(py).", "r²SCAN+rVV10": 2.32, "HSE06-D3(BJ)": 2.03, "rev-vdW-DF2": 1.56, "RPBE": 0.01, "ωB97M-V": 2.37}], "agreement": {"margin": 0.03, "all methods but RPBE": {"on_each_member's_sign": {"agree": 12, "disagree": 0}, "on_each_pair's_order": {"agree": 60, "disagree": 1, "too_close_to_tell": 5}}, "all methods": {"on_each_member's_sign": {"agree": 7, "disagree": 2, "too_close_to_tell": 3}, "on_each_pair's_order": {"agree": 45, "disagree": 13, "too_close_to_tell": 8}}, "HSE06-D3(BJ) against r²SCAN+rVV10": {"on_each_member's_sign": {"agree": 12, "disagree": 0}, "on_each_pair's_order": {"agree": 60, "disagree": 1, "too_close_to_tell": 5}, "mean_difference": -0.256, "mean_absolute_difference_as_percent_of_the_mean_size": 11.2, "mean_absolute_difference_in_changes_between_members_as_percent_of_their_mean_size": 15.9}, "rev-vdW-DF2 against r²SCAN+rVV10": {"on_each_member's_sign": {"agree": 12, "disagree": 0}, "on_each_pair's_order": {"agree": 64, "disagree": 0, "too_close_to_tell": 2}, "mean_difference": -0.728, "mean_absolute_difference_as_percent_of_the_mean_size": 31.9, "mean_absolute_difference_in_changes_between_members_as_percent_of_their_mean_size": 13.6}, "ωB97M-V against r²SCAN+rVV10": {"on_each_member's_sign": {"agree": 12, "disagree": 0}, "on_each_pair's_order": {"agree": 63, "disagree": 0, "too_close_to_tell": 3}, "mean_difference": 0.0567, "mean_absolute_difference_as_percent_of_the_mean_size": 2.5, "mean_absolute_difference_in_changes_between_members_as_percent_of_their_mean_size": 5.8}, "RPBE against r²SCAN+rVV10": {"on_each_member's_sign": {"agree": 7, "disagree": 2, "too_close_to_tell": 3}, "on_each_pair's_order": {"agree": 46, "disagree": 12, "too_close_to_tell": 8}, "mean_difference": -2.22, "mean_absolute_difference_as_percent_of_the_mean_size": 97.4, "mean_absolute_difference_in_changes_between_members_as_percent_of_their_mean_size": 60.4}}}, {"quantity": "the energy of the whole removal from the bulk crystal, in eV", "methods_and_checks": ["A model of a step in thermal atomic layer etching. Materials and reagents are varied systematically, so this pair needn't be a known or workable etch. Each value is the energy of its equation's right side less the left, so a large positive one is a very unfavourable step. What isn't in square brackets is a gas. Each gas is the one written molecule, though some would condense or form dimers, as those of Al and Ga do strongly. Plane-wave PAW DFT, with no zero-point terms. Learned potentials proposed the structures, r²SCAN+rVV10 converged them, and any other method is a single point on those. RPBE has no dispersion term, so can put a state that dispersion binds, as it does a large adsorbed molecule, far too high. This sort of step hasn't been checked against measurements on surfaces. With two or more ligands on the atom, one search alone can miss a far lower form. "], "members": [{"member": "CH₃CN", "note": "[Zr's share of the crystal] + CH₃CN → ZrF₄(CH₃CN).", "r²SCAN+rVV10": 1.78, "HSE06-D3(BJ)": 1.53, "rev-vdW-DF2": 1.18, "RPBE": -0.09, "ωB97M-V": 1.83}, {"member": "CO", "note": "[Zr's share of the crystal] + CO → ZrF₄(CO).", "r²SCAN+rVV10": 2.25, "HSE06-D3(BJ)": 1.99, "rev-vdW-DF2": 1.62, "RPBE": 0.27, "ωB97M-V": 2.32}, {"member": "DME", "note": "[Zr's share of the crystal] + DME → ZrF₄(DME).", "r²SCAN+rVV10": 1.16, "HSE06-D3(BJ)": 1.09, "rev-vdW-DF2": 0.71, "RPBE": -0.07, "ωB97M-V": 1.18}, {"member": "NH₃", "note": "[Zr's share of the crystal] + NH₃ → ZrF₄(NH₃).", "r²SCAN+rVV10": 1.53, "HSE06-D3(BJ)": 1.29, "rev-vdW-DF2": 0.96, "RPBE": -0.31, "ωB97M-V": 1.57}, {"member": "NMe₃", "note": "[Zr's share of the crystal] + NMe₃ → ZrF₄(NMe₃).", "r²SCAN+rVV10": 1.36, "HSE06-D3(BJ)": 1.17, "rev-vdW-DF2": 0.83, "RPBE": -0.2, "ωB97M-V": 1.4}, {"member": "N₂H₄", "note": "[Zr's share of the crystal] + N₂H₄ → ZrF₄(N₂H₄).", "r²SCAN+rVV10": 1.48, "HSE06-D3(BJ)": 1.26, "rev-vdW-DF2": 0.92, "RPBE": -0.28, "ωB97M-V": 1.54}, {"member": "PEt₃", "note": "[Zr's share of the crystal] + PEt₃ → ZrF₄(PEt₃).", "r²SCAN+rVV10": 1.6, "HSE06-D3(BJ)": 1.31, "rev-vdW-DF2": 1.04, "RPBE": -0.13, "ωB97M-V": 1.68}, {"member": "PMe₃", "note": "[Zr's share of the crystal] + PMe₃ → ZrF₄(PMe₃).", "r²SCAN+rVV10": 1.67, "HSE06-D3(BJ)": 1.38, "rev-vdW-DF2": 1.1, "RPBE": -0.14, "ωB97M-V": 1.76}, {"member": "THF", "note": "[Zr's share of the crystal] + THF → ZrF₄(THF).", "r²SCAN+rVV10": 1.55, "HSE06-D3(BJ)": 1.36, "rev-vdW-DF2": 1.0, "RPBE": -0.11, "ωB97M-V": 1.58}, {"member": "TMEDA", "note": "[Zr's share of the crystal] + TMEDA → ZrF₄(TMEDA).", "r²SCAN+rVV10": 0.55, "HSE06-D3(BJ)": 0.46, "rev-vdW-DF2": 0.13, "RPBE": -0.52, "ωB97M-V": 0.55}, {"member": "en", "note": "[Zr's share of the crystal] + en → ZrF₄(en).", "r²SCAN+rVV10": 0.69, "HSE06-D3(BJ)": 0.52, "rev-vdW-DF2": 0.2, "RPBE": -0.72, "ωB97M-V": 0.71}, {"member": "py", "note": "[Zr's share of the crystal] + pyridine → ZrF₄(py).", "r²SCAN+rVV10": 1.46, "HSE06-D3(BJ)": 1.22, "rev-vdW-DF2": 0.89, "RPBE": -0.27, "ωB97M-V": 1.5}], "agreement": {"margin": 0.03, "all methods but RPBE": {"on_each_member's_sign": {"agree": 12, "disagree": 0}, "on_each_pair's_order": {"agree": 60, "disagree": 1, "too_close_to_tell": 5}}, "all methods": {"on_each_member's_sign": {"agree": 1, "disagree": 11}, "on_each_pair's_order": {"agree": 45, "disagree": 13, "too_close_to_tell": 8}}, "HSE06-D3(BJ) against r²SCAN+rVV10": {"on_each_member's_sign": {"agree": 12, "disagree": 0}, "on_each_pair's_order": {"agree": 60, "disagree": 1, "too_close_to_tell": 5}, "mean_difference": -0.208, "mean_absolute_difference_as_percent_of_the_mean_size": 14.6, "mean_absolute_difference_in_changes_between_members_as_percent_of_their_mean_size": 15.8}, "rev-vdW-DF2 against r²SCAN+rVV10": {"on_each_member's_sign": {"agree": 12, "disagree": 0}, "on_each_pair's_order": {"agree": 64, "disagree": 0, "too_close_to_tell": 2}, "mean_difference": -0.542, "mean_absolute_difference_as_percent_of_the_mean_size": 38.1, "mean_absolute_difference_in_changes_between_members_as_percent_of_their_mean_size": 13.3}, "ωB97M-V against r²SCAN+rVV10": {"on_each_member's_sign": {"agree": 12, "disagree": 0}, "on_each_pair's_order": {"agree": 63, "disagree": 0, "too_close_to_tell": 3}, "mean_difference": 0.045, "mean_absolute_difference_as_percent_of_the_mean_size": 3.2, "mean_absolute_difference_in_changes_between_members_as_percent_of_their_mean_size": 6.1}, "RPBE against r²SCAN+rVV10": {"on_each_member's_sign": {"agree": 1, "disagree": 11}, "on_each_pair's_order": {"agree": 46, "disagree": 12, "too_close_to_tell": 8}, "mean_difference": -1.64, "mean_absolute_difference_as_percent_of_the_mean_size": 115.0, "mean_absolute_difference_in_changes_between_members_as_percent_of_their_mean_size": 60.5}}}]}